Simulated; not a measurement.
{"series": "Thermal ALD on Ir(111) with CH3CH2OH", "what_changes": "the metal's precursor", "about": "These values are gathered from the members' own records, and the series may have further members that aren't given here. A pair of members is compared in the methods that have both. The methods disagree on it if two put it in opposite orders, each by more than any stated margin, and it's otherwise too close to tell if one is within that margin. Signs are counted likewise. A percentage is null where the mean size is within the margin. Agreement between methods doesn't show that they're right.", "quantities": [{"quantity": "the lowest temperature at which the film grows, limited or not, in K", "methods_and_checks": ["Our own mean-field simulations of thermal ALD on one face of the film, every 25 °C from 50 to 650 °C, with rate constants from plane-wave DFT: rev-vdW-DF2's structures and vibrations, and each functional's single points. Doses are 10 Pa of the precursor for 2 s and 100 Pa of each co-reactant for 10 s. optB88-vdW is close kin to rev-vdW-DF2, and RPBE has no dispersion, which can give a molecule a false barrier to landing. The model has only the film's own surface and buries free carbon only where a quantity says so, so it can miss the decomposition that ends a real window. It assumes that by-products never return, so that an uphill cycle can run, that a dose of Si or B limits itself, and that just one layer of a compound film can react in a cycle, and mixes freely. It also assumes that H and a co-reactant's own species don't crowd the precursor's, though in DFT's layers they do. Many windows rest on that, so a note gives rev-vdW-DF2's value with shared crowding where it differs. Each cycle has its own list of steps, whose choice can change a carbon-bearing precursor's growth hundreds of times, and decide whether there is any. A full layer can jam, since a step's products need their whole size in it, which can give a false lack of growth. Growth can be very sensitive to those sizes: making one residue 7% smaller cut one cycle's a hundredfold, and giving fragments that differ only in H their own sizes, in place of one, moved some onsets by over 200 K, in several functionals alike. Growth counts as the film's where it's near its composition, the precursor doesn't go on depositing with its residues, and no one foreign solid stays favoured, with over one atom a nm² of its foreign elements on the face, through all the doses (in unlimited growth, the precursor's) of the last cycle, or of most of the last ones where they swing. One usually is after some dose, so a real film may be impure. Growth doesn't count as self-limited where a longer dose of the precursor, or of a co-reactant with Al or Zn, was found to raise the deposit steeply, to several layers. All four functionals put every checked deposition from a halide, a carbonyl or RuO4 too far uphill, by about half of its enthalpy's mean size, so a lack of growth, or etching, may be false even where they agree. This model missed our pass mark against published processes (70% of each outcome right, and temperatures within 50 K, better than guessing their median and 75% in order). So did an earlier version, whose cases guided its changes. It ran at its own doses, on flat faces, and is fitted to no case, but wasn't built blind to any. Growth counted, self-limited or not, at any temperature that the paper tried, unless one foreign solid stayed favoured. The figures are rev-vdW-DF2's. Its new cases are too few for a pass. Of 6 processes that grew the metal, it grew it in 3, but all of those are just old cases with one more dose. In 6 that grew an oxide or a nitride, it grew no metal, but nothing else either. For 7 precursors, its temperatures of decomposition were a mean 219 K from the published ones (42% of the absolute temperature; +162 K with its sign), or 120 K (23%; +40 K) if their carbon can become graphite, against 85 K for guessing their median. Many of the published ones are only upper bounds, and one is disputed. On the old cases, which are no test of the changes, it grew the metal in 19 of the 24 that did (RPBE in 4, and rev-vdW-DF2 in 2 if every adsorbate crowds every other), and wrongly in 3 of the 11 that didn't. It was off by 78 K (16%; +58 K) in 18 lowest reported temperatures of growth, against 47 K for guessing, and by 267 K (50%; +255 K) in 8 of decomposition, or 126 K (24%; +37 K) with graphite, against 86 K. Temperatures outside 50 to 650 °C count as those ends, and without graphite 9 of the 15 precursors didn't decompose below 650 °C. Most of the processes that grew the metal burn the ligands of Ru, Rh or Ir, and none confirms the model's growth from a chloride, or of a silicide or an aluminide. The model also missed our pass mark on published processes for Co, Cu, Ni, Pt, W and four nitrides, with no silicide or aluminide among them. They were listed beforehand, but the model was then changed after runs on closely related cycles, and a few weren't calculated. In rev-vdW-DF2 it grew the metal in 13 of 15 that did (7 if every adsorbate crowds every other, and 4 in RPBE), though two of those were only a Cu precursor's own decomposition. The count stayed at 13 until more of nitrogen's steps were added, which made it 14, but that came after these results had been seen, so the gain is no test. It grew the metal in just 2 of 12 more that had been set aside as poorer tests. It grew a conducting nitride in 2 of 10 that did, and only from 450 °C. Of 28 that gave an oxide, another nitride or nothing, it wrongly grew the conductor in 11 (4 with that crowding), and nothing in 14. With O₂ or O₃ as the only co-reactant, all 12 processes of Co, Cu, Ni and W really gave oxides, but it gave the metal in 7. It was off by a mean 122 K (23% of the absolute temperature; +89 K with its sign) in 11 lowest reported temperatures of growth, most of all on the nitrides, against 79 K for guessing their median. In 11 temperatures of decomposition, many only bounds and none on Cu or Ni, it was off by 264 K (51%; +264 K), or 135 K (26%; +84 K) with graphite, against 66 K. Those figures count as 650 °C the 2 that didn't grow below that, and the 7 that didn't decompose (1 with graphite)."], "members": [{"member": "Ir(C2H4)2(acac)", "note": "None up to 923 K in rev-vdW-DF2, r²SCAN+rVV10, optB88-vdW and RPBE. The cycles already deposit from 598 K in rev-vdW-DF2 (solid C), 623 K in r²SCAN+rVV10 (solid C) and 573 K in optB88-vdW (solid C), and only the favouring of that solid keeps this from counting. How much of it would form wasn't calculated. The precursor's carbon has no sink in the model's main runs, so any that stays shuts the face, and limits the growth by assumption. A lack of deposition by the precursor alone, or a window's upper end, is therefore no sign that it's stable. In the other limit, if its carbon can also become graphite with no barrier, which may be too easy, the precursor alone first goes on depositing at 150 °C in rev-vdW-DF2. Only bare C atoms and chains become graphite, so any other fragments can jam the face, and delay that by over 100 K."}, {"member": "Ir(C2H4)2Cp", "note": "None up to 923 K in rev-vdW-DF2, r²SCAN+rVV10, optB88-vdW and RPBE. The precursor's carbon has no sink in the model's main runs, so any that stays shuts the face, and limits the growth by assumption. A lack of deposition by the precursor alone, or a window's upper end, is therefore no sign that it's stable. In the other limit, if its carbon can also become graphite with no barrier, which may be too easy, the precursor alone first goes on depositing at 400 °C in rev-vdW-DF2. Only bare C atoms and chains become graphite, so any other fragments can jam the face, and delay that by over 100 K."}, {"member": "Ir(CH2CHCH2)(CO)3", "note": "None up to 923 K in rev-vdW-DF2, r²SCAN+rVV10, optB88-vdW and RPBE. The cycles already deposit from 348 K in rev-vdW-DF2 (solid C), 398 K in r²SCAN+rVV10 (solid C), 348 K in optB88-vdW (solid C) and 448 K in RPBE (solid C), and only the favouring of that solid keeps this from counting. How much of it would form wasn't calculated. The precursor's carbon has no sink in the model's main runs, so any that stays shuts the face, and limits the growth by assumption. A lack of deposition by the precursor alone, or a window's upper end, is therefore no sign that it's stable. In the other limit, if its carbon can also become graphite with no barrier, which may be too easy, the precursor alone first goes on depositing at 75 °C in rev-vdW-DF2. Only bare C atoms and chains become graphite, so any other fragments can jam the face, and delay that by over 100 K. "}, {"member": "Ir(CH2CHCH2)3", "note": "None up to 923 K in rev-vdW-DF2, r²SCAN+rVV10, optB88-vdW and RPBE. The cycles already deposit from 648 K in rev-vdW-DF2 (solid C), 573 K in r²SCAN+rVV10 (solid C) and 623 K in optB88-vdW (solid C), and only the favouring of that solid keeps this from counting. How much of it would form wasn't calculated. As the precursor lands, a ligand already lets go of much of its hold on the metal, so its binding includes that, and its first barriers aren't those of the whole molecule. Whether a search finds such a form is partly chance, and can make similar precursors' binding differ by over 2 eV. The precursor's carbon has no sink in the model's main runs, so any that stays shuts the face, and limits the growth by assumption. A lack of deposition by the precursor alone, or a window's upper end, is therefore no sign that it's stable. In the other limit, if its carbon can also become graphite with no barrier, which may be too easy, the precursor alone first goes on depositing at 200 °C in rev-vdW-DF2. Only bare C atoms and chains become graphite, so any other fragments can jam the face, and delay that by over 100 K."}, {"member": "Ir(CH2CHCHCH2)Cp", "note": "None up to 923 K in rev-vdW-DF2, r²SCAN+rVV10, optB88-vdW and RPBE. The cycles already deposit from 823 K in rev-vdW-DF2 (solid C), 848 K in r²SCAN+rVV10 (solid C) and 798 K in optB88-vdW (solid C), and only the favouring of that solid keeps this from counting. How much of it would form wasn't calculated. The precursor's carbon has no sink in the model's main runs, so any that stays shuts the face, and limits the growth by assumption. A lack of deposition by the precursor alone, or a window's upper end, is therefore no sign that it's stable. In the other limit, if its carbon can also become graphite with no barrier, which may be too easy, the precursor alone first goes on depositing at 475 °C in rev-vdW-DF2. Only bare C atoms and chains become graphite, so any other fragments can jam the face, and delay that by over 100 K."}, {"member": "Ir(EtCp)(CO)2", "note": "None up to 923 K in rev-vdW-DF2, r²SCAN+rVV10, optB88-vdW and RPBE. The cycles already deposit from 523 K in rev-vdW-DF2 (solid C), 923 K in r²SCAN+rVV10 (solid C), 473 K in optB88-vdW (solid C) and 573 K in RPBE (solid C), and only the favouring of that solid keeps this from counting. How much of it would form wasn't calculated. At 575 °C in rev-vdW-DF2; 650 °C in r²SCAN+rVV10 the deposit rises in step with the precursor's dose, though the precursor alone deposits almost nothing. That run has only the shared steps, and may crowd the precursor's own O, N or Si differently, so either result may be false. As the precursor lands, a ligand already lets go of much of its hold on the metal, so its binding includes that, and its first barriers aren't those of the whole molecule. Whether a search finds such a form is partly chance, and can make similar precursors' binding differ by over 2 eV. The precursor's carbon has no sink in the model's main runs, so any that stays shuts the face, and limits the growth by assumption. A lack of deposition by the precursor alone, or a window's upper end, is therefore no sign that it's stable. In the other limit, if its carbon can also become graphite with no barrier, which may be too easy, the precursor alone first goes on depositing at 225 °C in rev-vdW-DF2. Only bare C atoms and chains become graphite, so any other fragments can jam the face, and delay that by over 100 K. Growth counts as self-limited at 300 to 375 and 550 °C in rev-vdW-DF2; 325 to 425 °C in optB88-vdW, though it's unlimited at a lower temperature. Only thresholds tell the two apart, so it may still rise in step with the dose. "}, {"member": "Ir(EtCp)(chd)", "note": "None up to 923 K in rev-vdW-DF2, r²SCAN+rVV10, optB88-vdW and RPBE. The precursor's carbon has no sink in the model's main runs, so any that stays shuts the face, and limits the growth by assumption. A lack of deposition by the precursor alone, or a window's upper end, is therefore no sign that it's stable. In the other limit, if its carbon can also become graphite with no barrier, which may be too easy, the precursor alone first goes on depositing at 350 °C in rev-vdW-DF2. Only bare C atoms and chains become graphite, so any other fragments can jam the face, and delay that by over 100 K."}, {"member": "Ir(EtCp)(cod)", "note": "None up to 923 K in rev-vdW-DF2, r²SCAN+rVV10, optB88-vdW and RPBE. The precursor's carbon has no sink in the model's main runs, so any that stays shuts the face, and limits the growth by assumption. A lack of deposition by the precursor alone, or a window's upper end, is therefore no sign that it's stable. In the other limit, if its carbon can also become graphite with no barrier, which may be too easy, the precursor alone first goes on depositing at 350 °C in rev-vdW-DF2. Only bare C atoms and chains become graphite, so any other fragments can jam the face, and delay that by over 100 K."}, {"member": "Ir(Me-amd)(CO)2", "note": "None up to 923 K in rev-vdW-DF2, r²SCAN+rVV10, optB88-vdW and RPBE. The cycles already deposit from 448 K in rev-vdW-DF2 (solid C), 548 K in r²SCAN+rVV10 (solid C), 448 K in optB88-vdW (solid C) and 473 K in RPBE (solid C), and only the favouring of that solid keeps this from counting. How much of it would form wasn't calculated. The precursor's carbon has no sink in the model's main runs, so any that stays shuts the face, and limits the growth by assumption. A lack of deposition by the precursor alone, or a window's upper end, is therefore no sign that it's stable. In the other limit, if its carbon can also become graphite with no barrier, which may be too easy, the precursor alone first goes on depositing at 175 °C in rev-vdW-DF2. Only bare C atoms and chains become graphite, so any other fragments can jam the face, and delay that by over 100 K."}, {"member": "Ir(MeCp)(chd)", "note": "None up to 923 K in rev-vdW-DF2, r²SCAN+rVV10, optB88-vdW and RPBE. The precursor's carbon has no sink in the model's main runs, so any that stays shuts the face, and limits the growth by assumption. A lack of deposition by the precursor alone, or a window's upper end, is therefore no sign that it's stable. In the other limit, if its carbon can also become graphite with no barrier, which may be too easy, the precursor alone first goes on depositing at 425 °C in rev-vdW-DF2. Only bare C atoms and chains become graphite, so any other fragments can jam the face, and delay that by over 100 K."}, {"member": "Ir(MeCp)(cod)", "note": "None up to 923 K in rev-vdW-DF2, r²SCAN+rVV10, optB88-vdW and RPBE. The precursor's carbon has no sink in the model's main runs, so any that stays shuts the face, and limits the growth by assumption. A lack of deposition by the precursor alone, or a window's upper end, is therefore no sign that it's stable. In the other limit, if its carbon can also become graphite with no barrier, which may be too easy, the precursor alone first goes on depositing at 400 °C in rev-vdW-DF2. Only bare C atoms and chains become graphite, so any other fragments can jam the face, and delay that by over 100 K."}, {"member": "Ir(acac)(CO)2", "note": "None up to 923 K in rev-vdW-DF2, r²SCAN+rVV10, optB88-vdW and RPBE. The cycles already deposit from 548 K in rev-vdW-DF2 (solid C), 573 K in r²SCAN+rVV10 (solid C) and 573 K in optB88-vdW (solid C), and only the favouring of that solid keeps this from counting. How much of it would form wasn't calculated. The precursor's carbon has no sink in the model's main runs, so any that stays shuts the face, and limits the growth by assumption. A lack of deposition by the precursor alone, or a window's upper end, is therefore no sign that it's stable. In the other limit, if its carbon can also become graphite with no barrier, which may be too easy, the precursor alone first goes on depositing at 175 °C in rev-vdW-DF2. Only bare C atoms and chains become graphite, so any other fragments can jam the face, and delay that by over 100 K."}, {"member": "Ir(acac)3", "note": "None up to 923 K in rev-vdW-DF2, r²SCAN+rVV10, optB88-vdW and RPBE. The precursor's carbon has no sink in the model's main runs, so any that stays shuts the face, and limits the growth by assumption. A lack of deposition by the precursor alone, or a window's upper end, is therefore no sign that it's stable. In the other limit, if its carbon can also become graphite with no barrier, which may be too easy, the precursor alone first goes on depositing at 225 °C in rev-vdW-DF2. Only bare C atoms and chains become graphite, so any other fragments can jam the face, and delay that by over 100 K."}, {"member": "Ir(cod)Cp", "note": "None up to 923 K in rev-vdW-DF2, r²SCAN+rVV10, optB88-vdW and RPBE. The precursor's carbon has no sink in the model's main runs, so any that stays shuts the face, and limits the growth by assumption. A lack of deposition by the precursor alone, or a window's upper end, is therefore no sign that it's stable. In the other limit, if its carbon can also become graphite with no barrier, which may be too easy, the precursor alone first goes on depositing at 450 °C in rev-vdW-DF2. Only bare C atoms and chains become graphite, so any other fragments can jam the face, and delay that by over 100 K."}, {"member": "Ir(hfac)(CO)2", "note": "None up to 923 K in rev-vdW-DF2, r²SCAN+rVV10, optB88-vdW and RPBE. The cycles already deposit from 848 K in rev-vdW-DF2 (solid C), 898 K in r²SCAN+rVV10 (solid C) and 848 K in optB88-vdW (solid C), and only the favouring of that solid keeps this from counting. How much of it would form wasn't calculated. The precursor's carbon has no sink in the model's main runs, so any that stays shuts the face, and limits the growth by assumption. A lack of deposition by the precursor alone, or a window's upper end, is therefore no sign that it's stable. In the other limit, if its carbon can also become graphite with no barrier, which may be too easy, the precursor alone still stops up to 650 °C in rev-vdW-DF2. Other residues, or fragments that don't reach bare C, can still shut the face, so that is no sign of stability either."}, {"member": "IrCl(CO)3", "note": "The precursor's carbon has no sink in the model's main runs, so any that stays shuts the face, and limits the growth by assumption. A lack of deposition by the precursor alone, or a window's upper end, is therefore no sign that it's stable. In the other limit, if its carbon can also become graphite with no barrier, which may be too easy, the precursor alone first goes on depositing at 200 °C in rev-vdW-DF2. Only bare C atoms and chains become graphite, so any other fragments can jam the face, and delay that by over 100 K. IrCl3 (which is assumed to be as volatile as IrI3) leaves as fast as its vapour pressure in the model allows at 525 to 625 °C in rev-vdW-DF2; 575 to 650 °C in r²SCAN+rVV10; 550 to 650 °C in optB88-vdW. That rate is an upper bound, and the pressure can be several powers of ten off, so any etching, onset or end of growth there is unsure. At 200 to 250 °C in rev-vdW-DF2; 250 to 300 °C in r²SCAN+rVV10; 200 to 250 °C in optB88-vdW the face grows under a layer of IrCl3*, whose volatility is assumed and whose size is rough, so that growth may be false.", "rev-vdW-DF2": 473.0, "r²SCAN+rVV10": 523.0, "optB88-vdW": 473.0, "RPBE": 473.0}, {"member": "IrCl3", "note": "In rev-vdW-DF2, if it is as volatile as IrI3, IrCl3's dose is over 10,000 times its vapour pressure at 50 to 600 °C, so it would probably just condense there. The model doesn't let it, so any growth there may be false.", "rev-vdW-DF2": 473.0, "r²SCAN+rVV10": 548.0, "optB88-vdW": 498.0, "RPBE": 473.0}, {"member": "IrCp(CO)2", "note": "None up to 923 K in rev-vdW-DF2, r²SCAN+rVV10, optB88-vdW and RPBE. The cycles already deposit from 923 K in optB88-vdW (solid C) and 873 K in RPBE (solid C), and only the favouring of that solid keeps this from counting. How much of it would form wasn't calculated. As the precursor lands, a ligand already lets go of much of its hold on the metal, so its binding includes that, and its first barriers aren't those of the whole molecule. Whether a search finds such a form is partly chance, and can make similar precursors' binding differ by over 2 eV. The precursor's carbon has no sink in the model's main runs, so any that stays shuts the face, and limits the growth by assumption. A lack of deposition by the precursor alone, or a window's upper end, is therefore no sign that it's stable. In the other limit, if its carbon can also become graphite with no barrier, which may be too easy, the precursor alone first goes on depositing at 450 °C in rev-vdW-DF2. Only bare C atoms and chains become graphite, so any other fragments can jam the face, and delay that by over 100 K."}, {"member": "IrF6", "note": "None up to 923 K in rev-vdW-DF2, r²SCAN+rVV10, optB88-vdW and RPBE. The cycles already deposit from 823 K in rev-vdW-DF2 (solid C), 898 K in r²SCAN+rVV10 (solid C) and 798 K in optB88-vdW (solid C), and only the favouring of that solid keeps this from counting. How much of it would form wasn't calculated. IrF4 leaves as fast as its vapour pressure in the model allows at 50 °C in optB88-vdW. That rate is an upper bound, and the pressure can be several powers of ten off, so any etching, onset or end of growth there is unsure. Up to 400 °C the film is etched as IrF4 in only some functionals (375 to 400 °C in RPBE), so that may be their error."}, {"member": "IrH(CO)4", "note": "None up to 923 K in rev-vdW-DF2 and r²SCAN+rVV10. With shared crowding, 348 K. The cycles already deposit from 348 K in rev-vdW-DF2 (solid C) and 373 K in r²SCAN+rVV10 (solid C), and only the favouring of that solid keeps this from counting. How much of it would form wasn't calculated. The precursor's carbon has no sink in the model's main runs, so any that stays shuts the face, and limits the growth by assumption. A lack of deposition by the precursor alone, or a window's upper end, is therefore no sign that it's stable. In the other limit, if its carbon can also become graphite with no barrier, which may be too easy, the precursor alone first goes on depositing at 75 °C in rev-vdW-DF2. Only bare C atoms and chains become graphite, so any other fragments can jam the face, and delay that by over 100 K.", "optB88-vdW": 348.0, "RPBE": 348.0}, {"member": "IrH(PF3)4", "note": "None up to 923 K in rev-vdW-DF2, optB88-vdW and RPBE. The cycles already deposit from 373 K in r²SCAN+rVV10 (solid C), and only the favouring of that solid keeps this from counting. How much of it would form wasn't calculated. Growth counts as self-limited at 400 to 425 °C in r²SCAN+rVV10, though it's unlimited at a lower temperature. Only thresholds tell the two apart, so it may still rise in step with the dose.", "r²SCAN+rVV10": 748.0}], "agreement": {"margin": 25.0, "all methods but RPBE": {"on_each_member's_sign": {"agree": 2, "disagree": 0}, "on_each_pair's_order": {"agree": 0, "disagree": 0, "too_close_to_tell": 1}}, "all methods": {"on_each_member's_sign": {"agree": 3, "disagree": 0}, "on_each_pair's_order": {"agree": 2, "disagree": 0, "too_close_to_tell": 1}}, "optB88-vdW against r²SCAN+rVV10": {"on_each_member's_sign": {"agree": 2, "disagree": 0}, "on_each_pair's_order": {"agree": 0, "disagree": 0, "too_close_to_tell": 1}, "mean_difference": -50.0, "mean_absolute_difference_as_percent_of_the_mean_size": 9.3, "mean_absolute_difference_in_changes_between_members_as_percent_of_their_mean_size": null}, "rev-vdW-DF2 against r²SCAN+rVV10": {"on_each_member's_sign": {"agree": 2, "disagree": 0}, "on_each_pair's_order": {"agree": 0, "disagree": 0, "too_close_to_tell": 1}, "mean_difference": -62.5, "mean_absolute_difference_as_percent_of_the_mean_size": 11.7, "mean_absolute_difference_in_changes_between_members_as_percent_of_their_mean_size": null}, "RPBE against r²SCAN+rVV10": {"on_each_member's_sign": {"agree": 2, "disagree": 0}, "on_each_pair's_order": {"agree": 0, "disagree": 0, "too_close_to_tell": 1}, "mean_difference": -62.5, "mean_absolute_difference_as_percent_of_the_mean_size": 11.7, "mean_absolute_difference_in_changes_between_members_as_percent_of_their_mean_size": null}}}, {"quantity": "the lowest temperature at which the precursor by itself goes on depositing its metal, or a carbide, nitride, oxide or phosphide of it, in K", "methods_and_checks": ["Our own mean-field simulations of thermal ALD on one face of the film, every 25 °C from 50 to 650 °C, with rate constants from plane-wave DFT: rev-vdW-DF2's structures and vibrations, and each functional's single points. Doses are 10 Pa of the precursor for 2 s and 100 Pa of each co-reactant for 10 s. optB88-vdW is close kin to rev-vdW-DF2, and RPBE has no dispersion, which can give a molecule a false barrier to landing. The model has only the film's own surface and buries free carbon only where a quantity says so, so it can miss the decomposition that ends a real window. It assumes that by-products never return, so that an uphill cycle can run, that a dose of Si or B limits itself, and that just one layer of a compound film can react in a cycle, and mixes freely. It also assumes that H and a co-reactant's own species don't crowd the precursor's, though in DFT's layers they do. Many windows rest on that, so a note gives rev-vdW-DF2's value with shared crowding where it differs. Each cycle has its own list of steps, whose choice can change a carbon-bearing precursor's growth hundreds of times, and decide whether there is any. A full layer can jam, since a step's products need their whole size in it, which can give a false lack of growth. Growth can be very sensitive to those sizes: making one residue 7% smaller cut one cycle's a hundredfold, and giving fragments that differ only in H their own sizes, in place of one, moved some onsets by over 200 K, in several functionals alike. Growth counts as the film's where it's near its composition, the precursor doesn't go on depositing with its residues, and no one foreign solid stays favoured, with over one atom a nm² of its foreign elements on the face, through all the doses (in unlimited growth, the precursor's) of the last cycle, or of most of the last ones where they swing. One usually is after some dose, so a real film may be impure. Growth doesn't count as self-limited where a longer dose of the precursor, or of a co-reactant with Al or Zn, was found to raise the deposit steeply, to several layers. All four functionals put every checked deposition from a halide, a carbonyl or RuO4 too far uphill, by about half of its enthalpy's mean size, so a lack of growth, or etching, may be false even where they agree. This model missed our pass mark against published processes (70% of each outcome right, and temperatures within 50 K, better than guessing their median and 75% in order). So did an earlier version, whose cases guided its changes. It ran at its own doses, on flat faces, and is fitted to no case, but wasn't built blind to any. Growth counted, self-limited or not, at any temperature that the paper tried, unless one foreign solid stayed favoured. The figures are rev-vdW-DF2's. Its new cases are too few for a pass. Of 6 processes that grew the metal, it grew it in 3, but all of those are just old cases with one more dose. In 6 that grew an oxide or a nitride, it grew no metal, but nothing else either. For 7 precursors, its temperatures of decomposition were a mean 219 K from the published ones (42% of the absolute temperature; +162 K with its sign), or 120 K (23%; +40 K) if their carbon can become graphite, against 85 K for guessing their median. Many of the published ones are only upper bounds, and one is disputed. On the old cases, which are no test of the changes, it grew the metal in 19 of the 24 that did (RPBE in 4, and rev-vdW-DF2 in 2 if every adsorbate crowds every other), and wrongly in 3 of the 11 that didn't. It was off by 78 K (16%; +58 K) in 18 lowest reported temperatures of growth, against 47 K for guessing, and by 267 K (50%; +255 K) in 8 of decomposition, or 126 K (24%; +37 K) with graphite, against 86 K. Temperatures outside 50 to 650 °C count as those ends, and without graphite 9 of the 15 precursors didn't decompose below 650 °C. Most of the processes that grew the metal burn the ligands of Ru, Rh or Ir, and none confirms the model's growth from a chloride, or of a silicide or an aluminide. The model also missed our pass mark on published processes for Co, Cu, Ni, Pt, W and four nitrides, with no silicide or aluminide among them. They were listed beforehand, but the model was then changed after runs on closely related cycles, and a few weren't calculated. In rev-vdW-DF2 it grew the metal in 13 of 15 that did (7 if every adsorbate crowds every other, and 4 in RPBE), though two of those were only a Cu precursor's own decomposition. The count stayed at 13 until more of nitrogen's steps were added, which made it 14, but that came after these results had been seen, so the gain is no test. It grew the metal in just 2 of 12 more that had been set aside as poorer tests. It grew a conducting nitride in 2 of 10 that did, and only from 450 °C. Of 28 that gave an oxide, another nitride or nothing, it wrongly grew the conductor in 11 (4 with that crowding), and nothing in 14. With O₂ or O₃ as the only co-reactant, all 12 processes of Co, Cu, Ni and W really gave oxides, but it gave the metal in 7. It was off by a mean 122 K (23% of the absolute temperature; +89 K with its sign) in 11 lowest reported temperatures of growth, most of all on the nitrides, against 79 K for guessing their median. In 11 temperatures of decomposition, many only bounds and none on Cu or Ni, it was off by 264 K (51%; +264 K), or 135 K (26%; +84 K) with graphite, against 66 K. Those figures count as 650 °C the 2 that didn't grow below that, and the 7 that didn't decompose (1 with graphite)."], "members": [{"member": "Ir(C2H4)2(acac)", "note": "No temperature can be given in RPBE. The precursor's carbon has no sink in the model's main runs, so any that stays shuts the face, and limits the growth by assumption. A lack of deposition by the precursor alone, or a window's upper end, is therefore no sign that it's stable. In the other limit, if its carbon can also become graphite with no barrier, which may be too easy, the precursor alone first goes on depositing at 150 °C in rev-vdW-DF2. Only bare C atoms and chains become graphite, so any other fragments can jam the face, and delay that by over 100 K.", "rev-vdW-DF2": 623.0, "r²SCAN+rVV10": 648.0, "optB88-vdW": 598.0}, {"member": "Ir(C2H4)2Cp", "note": "No temperature can be given in rev-vdW-DF2, r²SCAN+rVV10, optB88-vdW and RPBE. The precursor's carbon has no sink in the model's main runs, so any that stays shuts the face, and limits the growth by assumption. A lack of deposition by the precursor alone, or a window's upper end, is therefore no sign that it's stable. In the other limit, if its carbon can also become graphite with no barrier, which may be too easy, the precursor alone first goes on depositing at 400 °C in rev-vdW-DF2. Only bare C atoms and chains become graphite, so any other fragments can jam the face, and delay that by over 100 K."}, {"member": "Ir(CH2CHCH2)(CO)3", "note": "With shared crowding, 373 K. The precursor's carbon has no sink in the model's main runs, so any that stays shuts the face, and limits the growth by assumption. A lack of deposition by the precursor alone, or a window's upper end, is therefore no sign that it's stable. In the other limit, if its carbon can also become graphite with no barrier, which may be too easy, the precursor alone first goes on depositing at 75 °C in rev-vdW-DF2. Only bare C atoms and chains become graphite, so any other fragments can jam the face, and delay that by over 100 K.", "rev-vdW-DF2": 348.0, "r²SCAN+rVV10": 373.0, "optB88-vdW": 348.0, "RPBE": 473.0}, {"member": "Ir(CH2CHCH2)3", "note": "No temperature can be given in RPBE. With shared crowding, 623 K. As the precursor lands, a ligand already lets go of much of its hold on the metal, so its binding includes that, and its first barriers aren't those of the whole molecule. Whether a search finds such a form is partly chance, and can make similar precursors' binding differ by over 2 eV. The precursor's carbon has no sink in the model's main runs, so any that stays shuts the face, and limits the growth by assumption. A lack of deposition by the precursor alone, or a window's upper end, is therefore no sign that it's stable. In the other limit, if its carbon can also become graphite with no barrier, which may be too easy, the precursor alone first goes on depositing at 200 °C in rev-vdW-DF2. Only bare C atoms and chains become graphite, so any other fragments can jam the face, and delay that by over 100 K.", "rev-vdW-DF2": 673.0, "r²SCAN+rVV10": 573.0, "optB88-vdW": 648.0}, {"member": "Ir(CH2CHCHCH2)Cp", "note": "No temperature can be given in RPBE. With shared crowding, 773 K. The precursor's carbon has no sink in the model's main runs, so any that stays shuts the face, and limits the growth by assumption. A lack of deposition by the precursor alone, or a window's upper end, is therefore no sign that it's stable. In the other limit, if its carbon can also become graphite with no barrier, which may be too easy, the precursor alone first goes on depositing at 475 °C in rev-vdW-DF2. Only bare C atoms and chains become graphite, so any other fragments can jam the face, and delay that by over 100 K.", "rev-vdW-DF2": 848.0, "r²SCAN+rVV10": 873.0, "optB88-vdW": 848.0}, {"member": "Ir(EtCp)(CO)2", "note": "No temperature can be given in r²SCAN+rVV10. With shared crowding, 373 K. At 575 °C in rev-vdW-DF2; 650 °C in r²SCAN+rVV10 the deposit rises in step with the precursor's dose, though the precursor alone deposits almost nothing. That run has only the shared steps, and may crowd the precursor's own O, N or Si differently, so either result may be false. As the precursor lands, a ligand already lets go of much of its hold on the metal, so its binding includes that, and its first barriers aren't those of the whole molecule. Whether a search finds such a form is partly chance, and can make similar precursors' binding differ by over 2 eV. The precursor's carbon has no sink in the model's main runs, so any that stays shuts the face, and limits the growth by assumption. A lack of deposition by the precursor alone, or a window's upper end, is therefore no sign that it's stable. In the other limit, if its carbon can also become graphite with no barrier, which may be too easy, the precursor alone first goes on depositing at 225 °C in rev-vdW-DF2. Only bare C atoms and chains become graphite, so any other fragments can jam the face, and delay that by over 100 K.", "rev-vdW-DF2": 523.0, "optB88-vdW": 473.0, "RPBE": 598.0}, {"member": "Ir(EtCp)(chd)", "note": "No temperature can be given in rev-vdW-DF2, r²SCAN+rVV10, optB88-vdW and RPBE. The precursor's carbon has no sink in the model's main runs, so any that stays shuts the face, and limits the growth by assumption. A lack of deposition by the precursor alone, or a window's upper end, is therefore no sign that it's stable. In the other limit, if its carbon can also become graphite with no barrier, which may be too easy, the precursor alone first goes on depositing at 350 °C in rev-vdW-DF2. Only bare C atoms and chains become graphite, so any other fragments can jam the face, and delay that by over 100 K."}, {"member": "Ir(EtCp)(cod)", "note": "No temperature can be given in rev-vdW-DF2, r²SCAN+rVV10, optB88-vdW and RPBE. The precursor's carbon has no sink in the model's main runs, so any that stays shuts the face, and limits the growth by assumption. A lack of deposition by the precursor alone, or a window's upper end, is therefore no sign that it's stable. In the other limit, if its carbon can also become graphite with no barrier, which may be too easy, the precursor alone first goes on depositing at 350 °C in rev-vdW-DF2. Only bare C atoms and chains become graphite, so any other fragments can jam the face, and delay that by over 100 K."}, {"member": "Ir(Me-amd)(CO)2", "note": "With shared crowding, 398 K. The precursor's carbon has no sink in the model's main runs, so any that stays shuts the face, and limits the growth by assumption. A lack of deposition by the precursor alone, or a window's upper end, is therefore no sign that it's stable. In the other limit, if its carbon can also become graphite with no barrier, which may be too easy, the precursor alone first goes on depositing at 175 °C in rev-vdW-DF2. Only bare C atoms and chains become graphite, so any other fragments can jam the face, and delay that by over 100 K.", "rev-vdW-DF2": 523.0, "r²SCAN+rVV10": 548.0, "optB88-vdW": 448.0, "RPBE": 473.0}, {"member": "Ir(MeCp)(chd)", "note": "No temperature can be given in rev-vdW-DF2, r²SCAN+rVV10, optB88-vdW and RPBE. The precursor's carbon has no sink in the model's main runs, so any that stays shuts the face, and limits the growth by assumption. A lack of deposition by the precursor alone, or a window's upper end, is therefore no sign that it's stable. In the other limit, if its carbon can also become graphite with no barrier, which may be too easy, the precursor alone first goes on depositing at 425 °C in rev-vdW-DF2. Only bare C atoms and chains become graphite, so any other fragments can jam the face, and delay that by over 100 K."}, {"member": "Ir(MeCp)(cod)", "note": "No temperature can be given in rev-vdW-DF2, r²SCAN+rVV10, optB88-vdW and RPBE. The precursor's carbon has no sink in the model's main runs, so any that stays shuts the face, and limits the growth by assumption. A lack of deposition by the precursor alone, or a window's upper end, is therefore no sign that it's stable. In the other limit, if its carbon can also become graphite with no barrier, which may be too easy, the precursor alone first goes on depositing at 400 °C in rev-vdW-DF2. Only bare C atoms and chains become graphite, so any other fragments can jam the face, and delay that by over 100 K."}, {"member": "Ir(acac)(CO)2", "note": "No temperature can be given in RPBE. The precursor's carbon has no sink in the model's main runs, so any that stays shuts the face, and limits the growth by assumption. A lack of deposition by the precursor alone, or a window's upper end, is therefore no sign that it's stable. In the other limit, if its carbon can also become graphite with no barrier, which may be too easy, the precursor alone first goes on depositing at 175 °C in rev-vdW-DF2. Only bare C atoms and chains become graphite, so any other fragments can jam the face, and delay that by over 100 K.", "rev-vdW-DF2": 573.0, "r²SCAN+rVV10": 598.0, "optB88-vdW": 573.0}, {"member": "Ir(acac)3", "note": "No temperature can be given in rev-vdW-DF2, r²SCAN+rVV10, optB88-vdW and RPBE. The precursor's carbon has no sink in the model's main runs, so any that stays shuts the face, and limits the growth by assumption. A lack of deposition by the precursor alone, or a window's upper end, is therefore no sign that it's stable. In the other limit, if its carbon can also become graphite with no barrier, which may be too easy, the precursor alone first goes on depositing at 225 °C in rev-vdW-DF2. Only bare C atoms and chains become graphite, so any other fragments can jam the face, and delay that by over 100 K."}, {"member": "Ir(cod)Cp", "note": "No temperature can be given in rev-vdW-DF2, r²SCAN+rVV10, optB88-vdW and RPBE. With shared crowding, 923 K. The precursor's carbon has no sink in the model's main runs, so any that stays shuts the face, and limits the growth by assumption. A lack of deposition by the precursor alone, or a window's upper end, is therefore no sign that it's stable. In the other limit, if its carbon can also become graphite with no barrier, which may be too easy, the precursor alone first goes on depositing at 450 °C in rev-vdW-DF2. Only bare C atoms and chains become graphite, so any other fragments can jam the face, and delay that by over 100 K."}, {"member": "Ir(hfac)(CO)2", "note": "No temperature can be given in rev-vdW-DF2, r²SCAN+rVV10, optB88-vdW and RPBE. The precursor's carbon has no sink in the model's main runs, so any that stays shuts the face, and limits the growth by assumption. A lack of deposition by the precursor alone, or a window's upper end, is therefore no sign that it's stable. In the other limit, if its carbon can also become graphite with no barrier, which may be too easy, the precursor alone still stops up to 650 °C in rev-vdW-DF2. Other residues, or fragments that don't reach bare C, can still shut the face, so that is no sign of stability either."}, {"member": "IrCl(CO)3", "note": "The precursor's carbon has no sink in the model's main runs, so any that stays shuts the face, and limits the growth by assumption. A lack of deposition by the precursor alone, or a window's upper end, is therefore no sign that it's stable. In the other limit, if its carbon can also become graphite with no barrier, which may be too easy, the precursor alone first goes on depositing at 200 °C in rev-vdW-DF2. Only bare C atoms and chains become graphite, so any other fragments can jam the face, and delay that by over 100 K. IrCl3 (which is assumed to be as volatile as IrI3) leaves as fast as its vapour pressure in the model allows at 525 to 600 °C in rev-vdW-DF2; 575 to 650 °C in r²SCAN+rVV10; 550 to 650 °C in optB88-vdW. That rate is an upper bound, and the pressure can be several powers of ten off, so any etching, onset or end of growth there is unsure.", "rev-vdW-DF2": 473.0, "r²SCAN+rVV10": 523.0, "optB88-vdW": 498.0, "RPBE": 498.0}, {"member": "IrCl3", "note": "In rev-vdW-DF2, if it is as volatile as IrI3, IrCl3's dose is over 10,000 times its vapour pressure at 50 to 600 °C, so it would probably just condense there. The model doesn't let it, so any growth there may be false.", "rev-vdW-DF2": 498.0, "r²SCAN+rVV10": 548.0, "optB88-vdW": 498.0, "RPBE": 498.0}, {"member": "IrCp(CO)2", "note": "No temperature can be given in rev-vdW-DF2, r²SCAN+rVV10, optB88-vdW and RPBE. As the precursor lands, a ligand already lets go of much of its hold on the metal, so its binding includes that, and its first barriers aren't those of the whole molecule. Whether a search finds such a form is partly chance, and can make similar precursors' binding differ by over 2 eV. The precursor's carbon has no sink in the model's main runs, so any that stays shuts the face, and limits the growth by assumption. A lack of deposition by the precursor alone, or a window's upper end, is therefore no sign that it's stable. In the other limit, if its carbon can also become graphite with no barrier, which may be too easy, the precursor alone first goes on depositing at 450 °C in rev-vdW-DF2. Only bare C atoms and chains become graphite, so any other fragments can jam the face, and delay that by over 100 K."}, {"member": "IrF6", "note": "None up to 923 K in rev-vdW-DF2, r²SCAN+rVV10, optB88-vdW and RPBE."}, {"member": "IrH(CO)4", "note": "With shared crowding, 373 K. The precursor's carbon has no sink in the model's main runs, so any that stays shuts the face, and limits the growth by assumption. A lack of deposition by the precursor alone, or a window's upper end, is therefore no sign that it's stable. In the other limit, if its carbon can also become graphite with no barrier, which may be too easy, the precursor alone first goes on depositing at 75 °C in rev-vdW-DF2. Only bare C atoms and chains become graphite, so any other fragments can jam the face, and delay that by over 100 K.", "rev-vdW-DF2": 348.0, "r²SCAN+rVV10": 373.0, "optB88-vdW": 348.0, "RPBE": 348.0}, {"member": "IrH(PF3)4", "note": "None up to 923 K in rev-vdW-DF2 and RPBE.", "r²SCAN+rVV10": 373.0, "optB88-vdW": 448.0}], "agreement": {"margin": 25.0, "all methods but RPBE": {"on_each_member's_sign": {"agree": 11, "disagree": 0}, "on_each_pair's_order": {"agree": 39, "disagree": 2, "too_close_to_tell": 13}}, "all methods": {"on_each_member's_sign": {"agree": 11, "disagree": 0}, "on_each_pair's_order": {"agree": 36, "disagree": 2, "too_close_to_tell": 16}}, "rev-vdW-DF2 against optB88-vdW": {"on_each_member's_sign": {"agree": 10, "disagree": 0}, "on_each_pair's_order": {"agree": 37, "disagree": 1, "too_close_to_tell": 7}, "mean_difference": 15.0, "mean_absolute_difference_as_percent_of_the_mean_size": 3.8, "mean_absolute_difference_in_changes_between_members_as_percent_of_their_mean_size": 19.0}, "r²SCAN+rVV10 against optB88-vdW": {"on_each_member's_sign": {"agree": 10, "disagree": 0}, "on_each_pair's_order": {"agree": 33, "disagree": 1, "too_close_to_tell": 11}, "mean_difference": 17.5, "mean_absolute_difference_as_percent_of_the_mean_size": 9.0, "mean_absolute_difference_in_changes_between_members_as_percent_of_their_mean_size": 33.3}, "RPBE against optB88-vdW": {"on_each_member's_sign": {"agree": 6, "disagree": 0}, "on_each_pair's_order": {"agree": 5, "disagree": 0, "too_close_to_tell": 10}, "mean_difference": 45.8, "mean_absolute_difference_as_percent_of_the_mean_size": 10.5, "mean_absolute_difference_in_changes_between_members_as_percent_of_their_mean_size": 83.7}}}, {"quantity": "the lowest temperature at which one dose of the precursor by itself leaves a C atom a nm² in broken ligands, in K", "methods_and_checks": ["Our own mean-field simulations of thermal ALD on one face of the film, every 25 °C from 50 to 650 °C, with rate constants from plane-wave DFT: rev-vdW-DF2's structures and vibrations, and each functional's single points. Doses are 10 Pa of the precursor for 2 s and 100 Pa of each co-reactant for 10 s. optB88-vdW is close kin to rev-vdW-DF2, and RPBE has no dispersion, which can give a molecule a false barrier to landing. The model has only the film's own surface and buries free carbon only where a quantity says so, so it can miss the decomposition that ends a real window. It assumes that by-products never return, so that an uphill cycle can run, that a dose of Si or B limits itself, and that just one layer of a compound film can react in a cycle, and mixes freely. It also assumes that H and a co-reactant's own species don't crowd the precursor's, though in DFT's layers they do. Many windows rest on that, so a note gives rev-vdW-DF2's value with shared crowding where it differs. Each cycle has its own list of steps, whose choice can change a carbon-bearing precursor's growth hundreds of times, and decide whether there is any. A full layer can jam, since a step's products need their whole size in it, which can give a false lack of growth. Growth can be very sensitive to those sizes: making one residue 7% smaller cut one cycle's a hundredfold, and giving fragments that differ only in H their own sizes, in place of one, moved some onsets by over 200 K, in several functionals alike. Growth counts as the film's where it's near its composition, the precursor doesn't go on depositing with its residues, and no one foreign solid stays favoured, with over one atom a nm² of its foreign elements on the face, through all the doses (in unlimited growth, the precursor's) of the last cycle, or of most of the last ones where they swing. One usually is after some dose, so a real film may be impure. Growth doesn't count as self-limited where a longer dose of the precursor, or of a co-reactant with Al or Zn, was found to raise the deposit steeply, to several layers. All four functionals put every checked deposition from a halide, a carbonyl or RuO4 too far uphill, by about half of its enthalpy's mean size, so a lack of growth, or etching, may be false even where they agree. This model missed our pass mark against published processes (70% of each outcome right, and temperatures within 50 K, better than guessing their median and 75% in order). So did an earlier version, whose cases guided its changes. It ran at its own doses, on flat faces, and is fitted to no case, but wasn't built blind to any. Growth counted, self-limited or not, at any temperature that the paper tried, unless one foreign solid stayed favoured. The figures are rev-vdW-DF2's. Its new cases are too few for a pass. Of 6 processes that grew the metal, it grew it in 3, but all of those are just old cases with one more dose. In 6 that grew an oxide or a nitride, it grew no metal, but nothing else either. For 7 precursors, its temperatures of decomposition were a mean 219 K from the published ones (42% of the absolute temperature; +162 K with its sign), or 120 K (23%; +40 K) if their carbon can become graphite, against 85 K for guessing their median. Many of the published ones are only upper bounds, and one is disputed. On the old cases, which are no test of the changes, it grew the metal in 19 of the 24 that did (RPBE in 4, and rev-vdW-DF2 in 2 if every adsorbate crowds every other), and wrongly in 3 of the 11 that didn't. It was off by 78 K (16%; +58 K) in 18 lowest reported temperatures of growth, against 47 K for guessing, and by 267 K (50%; +255 K) in 8 of decomposition, or 126 K (24%; +37 K) with graphite, against 86 K. Temperatures outside 50 to 650 °C count as those ends, and without graphite 9 of the 15 precursors didn't decompose below 650 °C. Most of the processes that grew the metal burn the ligands of Ru, Rh or Ir, and none confirms the model's growth from a chloride, or of a silicide or an aluminide. The model also missed our pass mark on published processes for Co, Cu, Ni, Pt, W and four nitrides, with no silicide or aluminide among them. They were listed beforehand, but the model was then changed after runs on closely related cycles, and a few weren't calculated. In rev-vdW-DF2 it grew the metal in 13 of 15 that did (7 if every adsorbate crowds every other, and 4 in RPBE), though two of those were only a Cu precursor's own decomposition. The count stayed at 13 until more of nitrogen's steps were added, which made it 14, but that came after these results had been seen, so the gain is no test. It grew the metal in just 2 of 12 more that had been set aside as poorer tests. It grew a conducting nitride in 2 of 10 that did, and only from 450 °C. Of 28 that gave an oxide, another nitride or nothing, it wrongly grew the conductor in 11 (4 with that crowding), and nothing in 14. With O₂ or O₃ as the only co-reactant, all 12 processes of Co, Cu, Ni and W really gave oxides, but it gave the metal in 7. It was off by a mean 122 K (23% of the absolute temperature; +89 K with its sign) in 11 lowest reported temperatures of growth, most of all on the nitrides, against 79 K for guessing their median. In 11 temperatures of decomposition, many only bounds and none on Cu or Ni, it was off by 264 K (51%; +264 K), or 135 K (26%; +84 K) with graphite, against 66 K. Those figures count as 650 °C the 2 that didn't grow below that, and the 7 that didn't decompose (1 with graphite)."], "members": [{"member": "Ir(C2H4)2(acac)", "note": "None up to 923 K in RPBE. Perhaps lower in rev-vdW-DF2, r²SCAN+rVV10 and optB88-vdW. The precursor's carbon has no sink in the model's main runs, so any that stays shuts the face, and limits the growth by assumption. A lack of deposition by the precursor alone, or a window's upper end, is therefore no sign that it's stable. In the other limit, if its carbon can also become graphite with no barrier, which may be too easy, the precursor alone first goes on depositing at 150 °C in rev-vdW-DF2. Only bare C atoms and chains become graphite, so any other fragments can jam the face, and delay that by over 100 K."}, {"member": "Ir(C2H4)2Cp", "note": "None up to 923 K in RPBE. Perhaps lower in rev-vdW-DF2, r²SCAN+rVV10 and optB88-vdW. The precursor's carbon has no sink in the model's main runs, so any that stays shuts the face, and limits the growth by assumption. A lack of deposition by the precursor alone, or a window's upper end, is therefore no sign that it's stable. In the other limit, if its carbon can also become graphite with no barrier, which may be too easy, the precursor alone first goes on depositing at 400 °C in rev-vdW-DF2. Only bare C atoms and chains become graphite, so any other fragments can jam the face, and delay that by over 100 K."}, {"member": "Ir(CH2CHCH2)(CO)3", "note": "Perhaps lower in rev-vdW-DF2, r²SCAN+rVV10 and optB88-vdW. With shared crowding, 398 K. The precursor's carbon has no sink in the model's main runs, so any that stays shuts the face, and limits the growth by assumption. A lack of deposition by the precursor alone, or a window's upper end, is therefore no sign that it's stable. In the other limit, if its carbon can also become graphite with no barrier, which may be too easy, the precursor alone first goes on depositing at 75 °C in rev-vdW-DF2. Only bare C atoms and chains become graphite, so any other fragments can jam the face, and delay that by over 100 K.", "RPBE": 498.0}, {"member": "Ir(CH2CHCH2)3", "note": "None up to 923 K in RPBE. Perhaps lower in rev-vdW-DF2, r²SCAN+rVV10 and optB88-vdW. As the precursor lands, a ligand already lets go of much of its hold on the metal, so its binding includes that, and its first barriers aren't those of the whole molecule. Whether a search finds such a form is partly chance, and can make similar precursors' binding differ by over 2 eV. The precursor's carbon has no sink in the model's main runs, so any that stays shuts the face, and limits the growth by assumption. A lack of deposition by the precursor alone, or a window's upper end, is therefore no sign that it's stable. In the other limit, if its carbon can also become graphite with no barrier, which may be too easy, the precursor alone first goes on depositing at 200 °C in rev-vdW-DF2. Only bare C atoms and chains become graphite, so any other fragments can jam the face, and delay that by over 100 K."}, {"member": "Ir(CH2CHCHCH2)Cp", "note": "None up to 923 K in RPBE. Perhaps lower in rev-vdW-DF2, r²SCAN+rVV10 and optB88-vdW. The precursor's carbon has no sink in the model's main runs, so any that stays shuts the face, and limits the growth by assumption. A lack of deposition by the precursor alone, or a window's upper end, is therefore no sign that it's stable. In the other limit, if its carbon can also become graphite with no barrier, which may be too easy, the precursor alone first goes on depositing at 475 °C in rev-vdW-DF2. Only bare C atoms and chains become graphite, so any other fragments can jam the face, and delay that by over 100 K."}, {"member": "Ir(EtCp)(CO)2", "note": "Perhaps lower in rev-vdW-DF2, r²SCAN+rVV10 and optB88-vdW. At 575 °C in rev-vdW-DF2; 650 °C in r²SCAN+rVV10 the deposit rises in step with the precursor's dose, though the precursor alone deposits almost nothing. That run has only the shared steps, and may crowd the precursor's own O, N or Si differently, so either result may be false. As the precursor lands, a ligand already lets go of much of its hold on the metal, so its binding includes that, and its first barriers aren't those of the whole molecule. Whether a search finds such a form is partly chance, and can make similar precursors' binding differ by over 2 eV. The precursor's carbon has no sink in the model's main runs, so any that stays shuts the face, and limits the growth by assumption. A lack of deposition by the precursor alone, or a window's upper end, is therefore no sign that it's stable. In the other limit, if its carbon can also become graphite with no barrier, which may be too easy, the precursor alone first goes on depositing at 225 °C in rev-vdW-DF2. Only bare C atoms and chains become graphite, so any other fragments can jam the face, and delay that by over 100 K.", "RPBE": 523.0}, {"member": "Ir(EtCp)(chd)", "note": "None up to 923 K in RPBE. Perhaps lower in rev-vdW-DF2, r²SCAN+rVV10 and optB88-vdW. The precursor's carbon has no sink in the model's main runs, so any that stays shuts the face, and limits the growth by assumption. A lack of deposition by the precursor alone, or a window's upper end, is therefore no sign that it's stable. In the other limit, if its carbon can also become graphite with no barrier, which may be too easy, the precursor alone first goes on depositing at 350 °C in rev-vdW-DF2. Only bare C atoms and chains become graphite, so any other fragments can jam the face, and delay that by over 100 K."}, {"member": "Ir(EtCp)(cod)", "note": "None up to 923 K in RPBE. Perhaps lower in rev-vdW-DF2, r²SCAN+rVV10 and optB88-vdW. The precursor's carbon has no sink in the model's main runs, so any that stays shuts the face, and limits the growth by assumption. A lack of deposition by the precursor alone, or a window's upper end, is therefore no sign that it's stable. In the other limit, if its carbon can also become graphite with no barrier, which may be too easy, the precursor alone first goes on depositing at 350 °C in rev-vdW-DF2. Only bare C atoms and chains become graphite, so any other fragments can jam the face, and delay that by over 100 K."}, {"member": "Ir(Me-amd)(CO)2", "note": "Perhaps lower in rev-vdW-DF2, r²SCAN+rVV10 and optB88-vdW. The precursor's carbon has no sink in the model's main runs, so any that stays shuts the face, and limits the growth by assumption. A lack of deposition by the precursor alone, or a window's upper end, is therefore no sign that it's stable. In the other limit, if its carbon can also become graphite with no barrier, which may be too easy, the precursor alone first goes on depositing at 175 °C in rev-vdW-DF2. Only bare C atoms and chains become graphite, so any other fragments can jam the face, and delay that by over 100 K.", "RPBE": 448.0}, {"member": "Ir(MeCp)(chd)", "note": "None up to 923 K in RPBE. Perhaps lower in rev-vdW-DF2, r²SCAN+rVV10 and optB88-vdW. The precursor's carbon has no sink in the model's main runs, so any that stays shuts the face, and limits the growth by assumption. A lack of deposition by the precursor alone, or a window's upper end, is therefore no sign that it's stable. In the other limit, if its carbon can also become graphite with no barrier, which may be too easy, the precursor alone first goes on depositing at 425 °C in rev-vdW-DF2. Only bare C atoms and chains become graphite, so any other fragments can jam the face, and delay that by over 100 K."}, {"member": "Ir(MeCp)(cod)", "note": "None up to 923 K in RPBE. Perhaps lower in rev-vdW-DF2, r²SCAN+rVV10 and optB88-vdW. The precursor's carbon has no sink in the model's main runs, so any that stays shuts the face, and limits the growth by assumption. A lack of deposition by the precursor alone, or a window's upper end, is therefore no sign that it's stable. In the other limit, if its carbon can also become graphite with no barrier, which may be too easy, the precursor alone first goes on depositing at 400 °C in rev-vdW-DF2. Only bare C atoms and chains become graphite, so any other fragments can jam the face, and delay that by over 100 K."}, {"member": "Ir(acac)(CO)2", "note": "None up to 923 K in RPBE. Perhaps lower in rev-vdW-DF2, r²SCAN+rVV10 and optB88-vdW. The precursor's carbon has no sink in the model's main runs, so any that stays shuts the face, and limits the growth by assumption. A lack of deposition by the precursor alone, or a window's upper end, is therefore no sign that it's stable. In the other limit, if its carbon can also become graphite with no barrier, which may be too easy, the precursor alone first goes on depositing at 175 °C in rev-vdW-DF2. Only bare C atoms and chains become graphite, so any other fragments can jam the face, and delay that by over 100 K."}, {"member": "Ir(acac)3", "note": "None up to 923 K in RPBE. Perhaps lower in rev-vdW-DF2, r²SCAN+rVV10 and optB88-vdW. The precursor's carbon has no sink in the model's main runs, so any that stays shuts the face, and limits the growth by assumption. A lack of deposition by the precursor alone, or a window's upper end, is therefore no sign that it's stable. In the other limit, if its carbon can also become graphite with no barrier, which may be too easy, the precursor alone first goes on depositing at 225 °C in rev-vdW-DF2. Only bare C atoms and chains become graphite, so any other fragments can jam the face, and delay that by over 100 K."}, {"member": "Ir(cod)Cp", "note": "None up to 923 K in RPBE. Perhaps lower in rev-vdW-DF2, r²SCAN+rVV10 and optB88-vdW. The precursor's carbon has no sink in the model's main runs, so any that stays shuts the face, and limits the growth by assumption. A lack of deposition by the precursor alone, or a window's upper end, is therefore no sign that it's stable. In the other limit, if its carbon can also become graphite with no barrier, which may be too easy, the precursor alone first goes on depositing at 450 °C in rev-vdW-DF2. Only bare C atoms and chains become graphite, so any other fragments can jam the face, and delay that by over 100 K."}, {"member": "Ir(hfac)(CO)2", "note": "None up to 923 K in RPBE. Perhaps lower in rev-vdW-DF2, r²SCAN+rVV10 and optB88-vdW. The precursor's carbon has no sink in the model's main runs, so any that stays shuts the face, and limits the growth by assumption. A lack of deposition by the precursor alone, or a window's upper end, is therefore no sign that it's stable. In the other limit, if its carbon can also become graphite with no barrier, which may be too easy, the precursor alone still stops up to 650 °C in rev-vdW-DF2. Other residues, or fragments that don't reach bare C, can still shut the face, so that is no sign of stability either."}, {"member": "IrCl(CO)3", "note": "None up to 923 K in rev-vdW-DF2, r²SCAN+rVV10, optB88-vdW and RPBE. The precursor's carbon has no sink in the model's main runs, so any that stays shuts the face, and limits the growth by assumption. A lack of deposition by the precursor alone, or a window's upper end, is therefore no sign that it's stable. In the other limit, if its carbon can also become graphite with no barrier, which may be too easy, the precursor alone first goes on depositing at 200 °C in rev-vdW-DF2. Only bare C atoms and chains become graphite, so any other fragments can jam the face, and delay that by over 100 K. IrCl3 (which is assumed to be as volatile as IrI3) leaves as fast as its vapour pressure in the model allows at 525 to 600 °C in rev-vdW-DF2; 575 to 650 °C in r²SCAN+rVV10; 550 to 650 °C in optB88-vdW. That rate is an upper bound, and the pressure can be several powers of ten off, so any etching, onset or end of growth there is unsure."}, {"member": "IrCp(CO)2", "note": "Perhaps lower in rev-vdW-DF2, r²SCAN+rVV10 and optB88-vdW. With shared crowding, 373 K. As the precursor lands, a ligand already lets go of much of its hold on the metal, so its binding includes that, and its first barriers aren't those of the whole molecule. Whether a search finds such a form is partly chance, and can make similar precursors' binding differ by over 2 eV. The precursor's carbon has no sink in the model's main runs, so any that stays shuts the face, and limits the growth by assumption. A lack of deposition by the precursor alone, or a window's upper end, is therefore no sign that it's stable. In the other limit, if its carbon can also become graphite with no barrier, which may be too easy, the precursor alone first goes on depositing at 450 °C in rev-vdW-DF2. Only bare C atoms and chains become graphite, so any other fragments can jam the face, and delay that by over 100 K.", "RPBE": 598.0}, {"member": "IrH(CO)4", "note": "None up to 923 K in rev-vdW-DF2, r²SCAN+rVV10, optB88-vdW and RPBE. The precursor's carbon has no sink in the model's main runs, so any that stays shuts the face, and limits the growth by assumption. A lack of deposition by the precursor alone, or a window's upper end, is therefore no sign that it's stable. In the other limit, if its carbon can also become graphite with no barrier, which may be too easy, the precursor alone first goes on depositing at 75 °C in rev-vdW-DF2. Only bare C atoms and chains become graphite, so any other fragments can jam the face, and delay that by over 100 K."}]}, {"quantity": "the lowest temperature at which the precursor by itself goes on depositing if its carbon can also become graphite with no barrier, in K", "methods_and_checks": ["Our own mean-field simulations of thermal ALD on one face of the film, every 25 °C from 50 to 650 °C, with rate constants from plane-wave DFT: rev-vdW-DF2's structures and vibrations, and each functional's single points. Doses are 10 Pa of the precursor for 2 s and 100 Pa of each co-reactant for 10 s. optB88-vdW is close kin to rev-vdW-DF2, and RPBE has no dispersion, which can give a molecule a false barrier to landing. The model has only the film's own surface and buries free carbon only where a quantity says so, so it can miss the decomposition that ends a real window. It assumes that by-products never return, so that an uphill cycle can run, that a dose of Si or B limits itself, and that just one layer of a compound film can react in a cycle, and mixes freely. It also assumes that H and a co-reactant's own species don't crowd the precursor's, though in DFT's layers they do. Many windows rest on that, so a note gives rev-vdW-DF2's value with shared crowding where it differs. Each cycle has its own list of steps, whose choice can change a carbon-bearing precursor's growth hundreds of times, and decide whether there is any. A full layer can jam, since a step's products need their whole size in it, which can give a false lack of growth. Growth can be very sensitive to those sizes: making one residue 7% smaller cut one cycle's a hundredfold, and giving fragments that differ only in H their own sizes, in place of one, moved some onsets by over 200 K, in several functionals alike. Growth counts as the film's where it's near its composition, the precursor doesn't go on depositing with its residues, and no one foreign solid stays favoured, with over one atom a nm² of its foreign elements on the face, through all the doses (in unlimited growth, the precursor's) of the last cycle, or of most of the last ones where they swing. One usually is after some dose, so a real film may be impure. Growth doesn't count as self-limited where a longer dose of the precursor, or of a co-reactant with Al or Zn, was found to raise the deposit steeply, to several layers. All four functionals put every checked deposition from a halide, a carbonyl or RuO4 too far uphill, by about half of its enthalpy's mean size, so a lack of growth, or etching, may be false even where they agree. This model missed our pass mark against published processes (70% of each outcome right, and temperatures within 50 K, better than guessing their median and 75% in order). So did an earlier version, whose cases guided its changes. It ran at its own doses, on flat faces, and is fitted to no case, but wasn't built blind to any. Growth counted, self-limited or not, at any temperature that the paper tried, unless one foreign solid stayed favoured. The figures are rev-vdW-DF2's. Its new cases are too few for a pass. Of 6 processes that grew the metal, it grew it in 3, but all of those are just old cases with one more dose. In 6 that grew an oxide or a nitride, it grew no metal, but nothing else either. For 7 precursors, its temperatures of decomposition were a mean 219 K from the published ones (42% of the absolute temperature; +162 K with its sign), or 120 K (23%; +40 K) if their carbon can become graphite, against 85 K for guessing their median. Many of the published ones are only upper bounds, and one is disputed. On the old cases, which are no test of the changes, it grew the metal in 19 of the 24 that did (RPBE in 4, and rev-vdW-DF2 in 2 if every adsorbate crowds every other), and wrongly in 3 of the 11 that didn't. It was off by 78 K (16%; +58 K) in 18 lowest reported temperatures of growth, against 47 K for guessing, and by 267 K (50%; +255 K) in 8 of decomposition, or 126 K (24%; +37 K) with graphite, against 86 K. Temperatures outside 50 to 650 °C count as those ends, and without graphite 9 of the 15 precursors didn't decompose below 650 °C. Most of the processes that grew the metal burn the ligands of Ru, Rh or Ir, and none confirms the model's growth from a chloride, or of a silicide or an aluminide. The model also missed our pass mark on published processes for Co, Cu, Ni, Pt, W and four nitrides, with no silicide or aluminide among them. They were listed beforehand, but the model was then changed after runs on closely related cycles, and a few weren't calculated. In rev-vdW-DF2 it grew the metal in 13 of 15 that did (7 if every adsorbate crowds every other, and 4 in RPBE), though two of those were only a Cu precursor's own decomposition. The count stayed at 13 until more of nitrogen's steps were added, which made it 14, but that came after these results had been seen, so the gain is no test. It grew the metal in just 2 of 12 more that had been set aside as poorer tests. It grew a conducting nitride in 2 of 10 that did, and only from 450 °C. Of 28 that gave an oxide, another nitride or nothing, it wrongly grew the conductor in 11 (4 with that crowding), and nothing in 14. With O₂ or O₃ as the only co-reactant, all 12 processes of Co, Cu, Ni and W really gave oxides, but it gave the metal in 7. It was off by a mean 122 K (23% of the absolute temperature; +89 K with its sign) in 11 lowest reported temperatures of growth, most of all on the nitrides, against 79 K for guessing their median. In 11 temperatures of decomposition, many only bounds and none on Cu or Ni, it was off by 264 K (51%; +264 K), or 135 K (26%; +84 K) with graphite, against 66 K. Those figures count as 650 °C the 2 that didn't grow below that, and the 7 that didn't decompose (1 with graphite)."], "members": [{"member": "Ir(C2H4)2(acac)", "note": "No temperature can be given in RPBE. With shared crowding, 448 K. The precursor's carbon has no sink in the model's main runs, so any that stays shuts the face, and limits the growth by assumption. A lack of deposition by the precursor alone, or a window's upper end, is therefore no sign that it's stable. In the other limit, if its carbon can also become graphite with no barrier, which may be too easy, the precursor alone first goes on depositing at 150 °C in rev-vdW-DF2. Only bare C atoms and chains become graphite, so any other fragments can jam the face, and delay that by over 100 K.", "rev-vdW-DF2": 423.0, "r²SCAN+rVV10": 473.0, "optB88-vdW": 423.0}, {"member": "Ir(C2H4)2Cp", "note": "No temperature can be given in RPBE. The precursor's carbon has no sink in the model's main runs, so any that stays shuts the face, and limits the growth by assumption. A lack of deposition by the precursor alone, or a window's upper end, is therefore no sign that it's stable. In the other limit, if its carbon can also become graphite with no barrier, which may be too easy, the precursor alone first goes on depositing at 400 °C in rev-vdW-DF2. Only bare C atoms and chains become graphite, so any other fragments can jam the face, and delay that by over 100 K.", "rev-vdW-DF2": 673.0, "r²SCAN+rVV10": 698.0, "optB88-vdW": 673.0}, {"member": "Ir(CH2CHCH2)(CO)3", "note": "With shared crowding, 373 K. The precursor's carbon has no sink in the model's main runs, so any that stays shuts the face, and limits the growth by assumption. A lack of deposition by the precursor alone, or a window's upper end, is therefore no sign that it's stable. In the other limit, if its carbon can also become graphite with no barrier, which may be too easy, the precursor alone first goes on depositing at 75 °C in rev-vdW-DF2. Only bare C atoms and chains become graphite, so any other fragments can jam the face, and delay that by over 100 K.", "rev-vdW-DF2": 348.0, "r²SCAN+rVV10": 373.0, "optB88-vdW": 348.0, "RPBE": 473.0}, {"member": "Ir(CH2CHCH2)3", "note": "No temperature can be given in RPBE. As the precursor lands, a ligand already lets go of much of its hold on the metal, so its binding includes that, and its first barriers aren't those of the whole molecule. Whether a search finds such a form is partly chance, and can make similar precursors' binding differ by over 2 eV. The precursor's carbon has no sink in the model's main runs, so any that stays shuts the face, and limits the growth by assumption. A lack of deposition by the precursor alone, or a window's upper end, is therefore no sign that it's stable. In the other limit, if its carbon can also become graphite with no barrier, which may be too easy, the precursor alone first goes on depositing at 200 °C in rev-vdW-DF2. Only bare C atoms and chains become graphite, so any other fragments can jam the face, and delay that by over 100 K.", "rev-vdW-DF2": 473.0, "r²SCAN+rVV10": 523.0, "optB88-vdW": 473.0}, {"member": "Ir(CH2CHCHCH2)Cp", "note": "No temperature can be given in RPBE. With shared crowding, 723 K. The precursor's carbon has no sink in the model's main runs, so any that stays shuts the face, and limits the growth by assumption. A lack of deposition by the precursor alone, or a window's upper end, is therefore no sign that it's stable. In the other limit, if its carbon can also become graphite with no barrier, which may be too easy, the precursor alone first goes on depositing at 475 °C in rev-vdW-DF2. Only bare C atoms and chains become graphite, so any other fragments can jam the face, and delay that by over 100 K.", "rev-vdW-DF2": 748.0, "r²SCAN+rVV10": 773.0, "optB88-vdW": 748.0}, {"member": "Ir(EtCp)(CO)2", "note": "With shared crowding, 373 K. At 575 °C in rev-vdW-DF2; 650 °C in r²SCAN+rVV10 the deposit rises in step with the precursor's dose, though the precursor alone deposits almost nothing. That run has only the shared steps, and may crowd the precursor's own O, N or Si differently, so either result may be false. As the precursor lands, a ligand already lets go of much of its hold on the metal, so its binding includes that, and its first barriers aren't those of the whole molecule. Whether a search finds such a form is partly chance, and can make similar precursors' binding differ by over 2 eV. The precursor's carbon has no sink in the model's main runs, so any that stays shuts the face, and limits the growth by assumption. A lack of deposition by the precursor alone, or a window's upper end, is therefore no sign that it's stable. In the other limit, if its carbon can also become graphite with no barrier, which may be too easy, the precursor alone first goes on depositing at 225 °C in rev-vdW-DF2. Only bare C atoms and chains become graphite, so any other fragments can jam the face, and delay that by over 100 K.", "rev-vdW-DF2": 498.0, "r²SCAN+rVV10": 573.0, "optB88-vdW": 473.0, "RPBE": 598.0}, {"member": "Ir(EtCp)(chd)", "note": "No temperature can be given in RPBE. The precursor's carbon has no sink in the model's main runs, so any that stays shuts the face, and limits the growth by assumption. A lack of deposition by the precursor alone, or a window's upper end, is therefore no sign that it's stable. In the other limit, if its carbon can also become graphite with no barrier, which may be too easy, the precursor alone first goes on depositing at 350 °C in rev-vdW-DF2. Only bare C atoms and chains become graphite, so any other fragments can jam the face, and delay that by over 100 K.", "rev-vdW-DF2": 623.0, "r²SCAN+rVV10": 673.0, "optB88-vdW": 623.0}, {"member": "Ir(EtCp)(cod)", "note": "No temperature can be given in RPBE. The precursor's carbon has no sink in the model's main runs, so any that stays shuts the face, and limits the growth by assumption. A lack of deposition by the precursor alone, or a window's upper end, is therefore no sign that it's stable. In the other limit, if its carbon can also become graphite with no barrier, which may be too easy, the precursor alone first goes on depositing at 350 °C in rev-vdW-DF2. Only bare C atoms and chains become graphite, so any other fragments can jam the face, and delay that by over 100 K.", "rev-vdW-DF2": 623.0, "r²SCAN+rVV10": 698.0, "optB88-vdW": 623.0}, {"member": "Ir(Me-amd)(CO)2", "note": "With shared crowding, 398 K. The precursor's carbon has no sink in the model's main runs, so any that stays shuts the face, and limits the growth by assumption. A lack of deposition by the precursor alone, or a window's upper end, is therefore no sign that it's stable. In the other limit, if its carbon can also become graphite with no barrier, which may be too easy, the precursor alone first goes on depositing at 175 °C in rev-vdW-DF2. Only bare C atoms and chains become graphite, so any other fragments can jam the face, and delay that by over 100 K.", "rev-vdW-DF2": 448.0, "r²SCAN+rVV10": 498.0, "optB88-vdW": 448.0, "RPBE": 473.0}, {"member": "Ir(MeCp)(chd)", "note": "No temperature can be given in RPBE. With shared crowding, 673 K. The precursor's carbon has no sink in the model's main runs, so any that stays shuts the face, and limits the growth by assumption. A lack of deposition by the precursor alone, or a window's upper end, is therefore no sign that it's stable. In the other limit, if its carbon can also become graphite with no barrier, which may be too easy, the precursor alone first goes on depositing at 425 °C in rev-vdW-DF2. Only bare C atoms and chains become graphite, so any other fragments can jam the face, and delay that by over 100 K.", "rev-vdW-DF2": 698.0, "r²SCAN+rVV10": 748.0, "optB88-vdW": 673.0}, {"member": "Ir(MeCp)(cod)", "note": "No temperature can be given in RPBE. With shared crowding, 648 K. The precursor's carbon has no sink in the model's main runs, so any that stays shuts the face, and limits the growth by assumption. A lack of deposition by the precursor alone, or a window's upper end, is therefore no sign that it's stable. In the other limit, if its carbon can also become graphite with no barrier, which may be too easy, the precursor alone first goes on depositing at 400 °C in rev-vdW-DF2. Only bare C atoms and chains become graphite, so any other fragments can jam the face, and delay that by over 100 K.", "rev-vdW-DF2": 673.0, "r²SCAN+rVV10": 673.0, "optB88-vdW": 773.0}, {"member": "Ir(acac)(CO)2", "note": "The precursor's carbon has no sink in the model's main runs, so any that stays shuts the face, and limits the growth by assumption. A lack of deposition by the precursor alone, or a window's upper end, is therefore no sign that it's stable. In the other limit, if its carbon can also become graphite with no barrier, which may be too easy, the precursor alone first goes on depositing at 175 °C in rev-vdW-DF2. Only bare C atoms and chains become graphite, so any other fragments can jam the face, and delay that by over 100 K.", "rev-vdW-DF2": 448.0, "r²SCAN+rVV10": 473.0, "optB88-vdW": 448.0, "RPBE": 523.0}, {"member": "Ir(acac)3", "note": "No temperature can be given in RPBE. The precursor's carbon has no sink in the model's main runs, so any that stays shuts the face, and limits the growth by assumption. A lack of deposition by the precursor alone, or a window's upper end, is therefore no sign that it's stable. In the other limit, if its carbon can also become graphite with no barrier, which may be too easy, the precursor alone first goes on depositing at 225 °C in rev-vdW-DF2. Only bare C atoms and chains become graphite, so any other fragments can jam the face, and delay that by over 100 K.", "rev-vdW-DF2": 498.0, "r²SCAN+rVV10": 548.0, "optB88-vdW": 498.0}, {"member": "Ir(cod)Cp", "note": "No temperature can be given in RPBE. With shared crowding, 698 K. The precursor's carbon has no sink in the model's main runs, so any that stays shuts the face, and limits the growth by assumption. A lack of deposition by the precursor alone, or a window's upper end, is therefore no sign that it's stable. In the other limit, if its carbon can also become graphite with no barrier, which may be too easy, the precursor alone first goes on depositing at 450 °C in rev-vdW-DF2. Only bare C atoms and chains become graphite, so any other fragments can jam the face, and delay that by over 100 K.", "rev-vdW-DF2": 723.0, "r²SCAN+rVV10": 773.0, "optB88-vdW": 748.0}, {"member": "Ir(hfac)(CO)2", "note": "No temperature can be given in rev-vdW-DF2, r²SCAN+rVV10, optB88-vdW and RPBE. The precursor's carbon has no sink in the model's main runs, so any that stays shuts the face, and limits the growth by assumption. A lack of deposition by the precursor alone, or a window's upper end, is therefore no sign that it's stable. In the other limit, if its carbon can also become graphite with no barrier, which may be too easy, the precursor alone still stops up to 650 °C in rev-vdW-DF2. Other residues, or fragments that don't reach bare C, can still shut the face, so that is no sign of stability either."}, {"member": "IrCl(CO)3", "note": "The precursor's carbon has no sink in the model's main runs, so any that stays shuts the face, and limits the growth by assumption. A lack of deposition by the precursor alone, or a window's upper end, is therefore no sign that it's stable. In the other limit, if its carbon can also become graphite with no barrier, which may be too easy, the precursor alone first goes on depositing at 200 °C in rev-vdW-DF2. Only bare C atoms and chains become graphite, so any other fragments can jam the face, and delay that by over 100 K. IrCl3 (which is assumed to be as volatile as IrI3) leaves as fast as its vapour pressure in the model allows at 525 to 600 °C in rev-vdW-DF2; 575 to 650 °C in r²SCAN+rVV10; 550 to 650 °C in optB88-vdW. That rate is an upper bound, and the pressure can be several powers of ten off, so any etching, onset or end of growth there is unsure.", "rev-vdW-DF2": 473.0, "r²SCAN+rVV10": 523.0, "optB88-vdW": 498.0, "RPBE": 498.0}, {"member": "IrCp(CO)2", "note": "As the precursor lands, a ligand already lets go of much of its hold on the metal, so its binding includes that, and its first barriers aren't those of the whole molecule. Whether a search finds such a form is partly chance, and can make similar precursors' binding differ by over 2 eV. The precursor's carbon has no sink in the model's main runs, so any that stays shuts the face, and limits the growth by assumption. A lack of deposition by the precursor alone, or a window's upper end, is therefore no sign that it's stable. In the other limit, if its carbon can also become graphite with no barrier, which may be too easy, the precursor alone first goes on depositing at 450 °C in rev-vdW-DF2. Only bare C atoms and chains become graphite, so any other fragments can jam the face, and delay that by over 100 K.", "rev-vdW-DF2": 723.0, "r²SCAN+rVV10": 748.0, "optB88-vdW": 723.0, "RPBE": 673.0}, {"member": "IrH(CO)4", "note": "With shared crowding, 373 K. The precursor's carbon has no sink in the model's main runs, so any that stays shuts the face, and limits the growth by assumption. A lack of deposition by the precursor alone, or a window's upper end, is therefore no sign that it's stable. In the other limit, if its carbon can also become graphite with no barrier, which may be too easy, the precursor alone first goes on depositing at 75 °C in rev-vdW-DF2. Only bare C atoms and chains become graphite, so any other fragments can jam the face, and delay that by over 100 K.", "rev-vdW-DF2": 348.0, "r²SCAN+rVV10": 373.0, "optB88-vdW": 348.0, "RPBE": 348.0}], "agreement": {"margin": 25.0, "all methods but RPBE": {"on_each_member's_sign": {"agree": 17, "disagree": 0}, "on_each_pair's_order": {"agree": 103, "disagree": 2, "too_close_to_tell": 31}}, "all methods": {"on_each_member's_sign": {"agree": 17, "disagree": 0}, "on_each_pair's_order": {"agree": 101, "disagree": 2, "too_close_to_tell": 33}}, "r²SCAN+rVV10 against rev-vdW-DF2": {"on_each_member's_sign": {"agree": 17, "disagree": 0}, "on_each_pair's_order": {"agree": 108, "disagree": 0, "too_close_to_tell": 28}, "mean_difference": 41.2, "mean_absolute_difference_as_percent_of_the_mean_size": 7.4, "mean_absolute_difference_in_changes_between_members_as_percent_of_their_mean_size": 13.4}, "optB88-vdW against rev-vdW-DF2": {"on_each_member's_sign": {"agree": 17, "disagree": 0}, "on_each_pair's_order": {"agree": 108, "disagree": 1, "too_close_to_tell": 27}, "mean_difference": 5.88, "mean_absolute_difference_as_percent_of_the_mean_size": 2.1, "mean_absolute_difference_in_changes_between_members_as_percent_of_their_mean_size": 13.9}, "RPBE against rev-vdW-DF2": {"on_each_member's_sign": {"agree": 7, "disagree": 0}, "on_each_pair's_order": {"agree": 14, "disagree": 0, "too_close_to_tell": 7}, "mean_difference": 42.9, "mean_absolute_difference_as_percent_of_the_mean_size": 12.2, "mean_absolute_difference_in_changes_between_members_as_percent_of_their_mean_size": 53.4}}}, {"quantity": "the width of the film's window of self-limited growth up to 400 °C, in K (25 for each temperature in it)", "methods_and_checks": ["Our own mean-field simulations of thermal ALD on one face of the film, every 25 °C from 50 to 650 °C, with rate constants from plane-wave DFT: rev-vdW-DF2's structures and vibrations, and each functional's single points. Doses are 10 Pa of the precursor for 2 s and 100 Pa of each co-reactant for 10 s. optB88-vdW is close kin to rev-vdW-DF2, and RPBE has no dispersion, which can give a molecule a false barrier to landing. The model has only the film's own surface and buries free carbon only where a quantity says so, so it can miss the decomposition that ends a real window. It assumes that by-products never return, so that an uphill cycle can run, that a dose of Si or B limits itself, and that just one layer of a compound film can react in a cycle, and mixes freely. It also assumes that H and a co-reactant's own species don't crowd the precursor's, though in DFT's layers they do. Many windows rest on that, so a note gives rev-vdW-DF2's value with shared crowding where it differs. Each cycle has its own list of steps, whose choice can change a carbon-bearing precursor's growth hundreds of times, and decide whether there is any. A full layer can jam, since a step's products need their whole size in it, which can give a false lack of growth. Growth can be very sensitive to those sizes: making one residue 7% smaller cut one cycle's a hundredfold, and giving fragments that differ only in H their own sizes, in place of one, moved some onsets by over 200 K, in several functionals alike. Growth counts as the film's where it's near its composition, the precursor doesn't go on depositing with its residues, and no one foreign solid stays favoured, with over one atom a nm² of its foreign elements on the face, through all the doses (in unlimited growth, the precursor's) of the last cycle, or of most of the last ones where they swing. One usually is after some dose, so a real film may be impure. Growth doesn't count as self-limited where a longer dose of the precursor, or of a co-reactant with Al or Zn, was found to raise the deposit steeply, to several layers. All four functionals put every checked deposition from a halide, a carbonyl or RuO4 too far uphill, by about half of its enthalpy's mean size, so a lack of growth, or etching, may be false even where they agree. This model missed our pass mark against published processes (70% of each outcome right, and temperatures within 50 K, better than guessing their median and 75% in order). So did an earlier version, whose cases guided its changes. It ran at its own doses, on flat faces, and is fitted to no case, but wasn't built blind to any. Growth counted, self-limited or not, at any temperature that the paper tried, unless one foreign solid stayed favoured. The figures are rev-vdW-DF2's. Its new cases are too few for a pass. Of 6 processes that grew the metal, it grew it in 3, but all of those are just old cases with one more dose. In 6 that grew an oxide or a nitride, it grew no metal, but nothing else either. For 7 precursors, its temperatures of decomposition were a mean 219 K from the published ones (42% of the absolute temperature; +162 K with its sign), or 120 K (23%; +40 K) if their carbon can become graphite, against 85 K for guessing their median. Many of the published ones are only upper bounds, and one is disputed. On the old cases, which are no test of the changes, it grew the metal in 19 of the 24 that did (RPBE in 4, and rev-vdW-DF2 in 2 if every adsorbate crowds every other), and wrongly in 3 of the 11 that didn't. It was off by 78 K (16%; +58 K) in 18 lowest reported temperatures of growth, against 47 K for guessing, and by 267 K (50%; +255 K) in 8 of decomposition, or 126 K (24%; +37 K) with graphite, against 86 K. Temperatures outside 50 to 650 °C count as those ends, and without graphite 9 of the 15 precursors didn't decompose below 650 °C. Most of the processes that grew the metal burn the ligands of Ru, Rh or Ir, and none confirms the model's growth from a chloride, or of a silicide or an aluminide. The model also missed our pass mark on published processes for Co, Cu, Ni, Pt, W and four nitrides, with no silicide or aluminide among them. They were listed beforehand, but the model was then changed after runs on closely related cycles, and a few weren't calculated. In rev-vdW-DF2 it grew the metal in 13 of 15 that did (7 if every adsorbate crowds every other, and 4 in RPBE), though two of those were only a Cu precursor's own decomposition. The count stayed at 13 until more of nitrogen's steps were added, which made it 14, but that came after these results had been seen, so the gain is no test. It grew the metal in just 2 of 12 more that had been set aside as poorer tests. It grew a conducting nitride in 2 of 10 that did, and only from 450 °C. Of 28 that gave an oxide, another nitride or nothing, it wrongly grew the conductor in 11 (4 with that crowding), and nothing in 14. With O₂ or O₃ as the only co-reactant, all 12 processes of Co, Cu, Ni and W really gave oxides, but it gave the metal in 7. It was off by a mean 122 K (23% of the absolute temperature; +89 K with its sign) in 11 lowest reported temperatures of growth, most of all on the nitrides, against 79 K for guessing their median. In 11 temperatures of decomposition, many only bounds and none on Cu or Ni, it was off by 264 K (51%; +264 K), or 135 K (26%; +84 K) with graphite, against 66 K. Those figures count as 650 °C the 2 that didn't grow below that, and the 7 that didn't decompose (1 with graphite)."], "members": [{"member": "Ir(C2H4)2(acac)", "note": "The precursor's carbon has no sink in the model's main runs, so any that stays shuts the face, and limits the growth by assumption. A lack of deposition by the precursor alone, or a window's upper end, is therefore no sign that it's stable. In the other limit, if its carbon can also become graphite with no barrier, which may be too easy, the precursor alone first goes on depositing at 150 °C in rev-vdW-DF2. Only bare C atoms and chains become graphite, so any other fragments can jam the face, and delay that by over 100 K.", "rev-vdW-DF2": 0.0, "r²SCAN+rVV10": 0.0, "optB88-vdW": 0.0, "RPBE": 0.0}, {"member": "Ir(C2H4)2Cp", "note": "The precursor's carbon has no sink in the model's main runs, so any that stays shuts the face, and limits the growth by assumption. A lack of deposition by the precursor alone, or a window's upper end, is therefore no sign that it's stable. In the other limit, if its carbon can also become graphite with no barrier, which may be too easy, the precursor alone first goes on depositing at 400 °C in rev-vdW-DF2. Only bare C atoms and chains become graphite, so any other fragments can jam the face, and delay that by over 100 K.", "rev-vdW-DF2": 0.0, "r²SCAN+rVV10": 0.0, "optB88-vdW": 0.0, "RPBE": 0.0}, {"member": "Ir(CH2CHCH2)(CO)3", "note": "The precursor's carbon has no sink in the model's main runs, so any that stays shuts the face, and limits the growth by assumption. A lack of deposition by the precursor alone, or a window's upper end, is therefore no sign that it's stable. In the other limit, if its carbon can also become graphite with no barrier, which may be too easy, the precursor alone first goes on depositing at 75 °C in rev-vdW-DF2. Only bare C atoms and chains become graphite, so any other fragments can jam the face, and delay that by over 100 K. ", "rev-vdW-DF2": 0.0, "r²SCAN+rVV10": 0.0, "optB88-vdW": 0.0, "RPBE": 0.0}, {"member": "Ir(CH2CHCH2)3", "note": "As the precursor lands, a ligand already lets go of much of its hold on the metal, so its binding includes that, and its first barriers aren't those of the whole molecule. Whether a search finds such a form is partly chance, and can make similar precursors' binding differ by over 2 eV. The precursor's carbon has no sink in the model's main runs, so any that stays shuts the face, and limits the growth by assumption. A lack of deposition by the precursor alone, or a window's upper end, is therefore no sign that it's stable. In the other limit, if its carbon can also become graphite with no barrier, which may be too easy, the precursor alone first goes on depositing at 200 °C in rev-vdW-DF2. Only bare C atoms and chains become graphite, so any other fragments can jam the face, and delay that by over 100 K.", "rev-vdW-DF2": 0.0, "r²SCAN+rVV10": 0.0, "optB88-vdW": 0.0, "RPBE": 0.0}, {"member": "Ir(CH2CHCHCH2)Cp", "note": "The precursor's carbon has no sink in the model's main runs, so any that stays shuts the face, and limits the growth by assumption. A lack of deposition by the precursor alone, or a window's upper end, is therefore no sign that it's stable. In the other limit, if its carbon can also become graphite with no barrier, which may be too easy, the precursor alone first goes on depositing at 475 °C in rev-vdW-DF2. Only bare C atoms and chains become graphite, so any other fragments can jam the face, and delay that by over 100 K.", "rev-vdW-DF2": 0.0, "r²SCAN+rVV10": 0.0, "optB88-vdW": 0.0, "RPBE": 0.0}, {"member": "Ir(EtCp)(CO)2", "note": "At 575 °C in rev-vdW-DF2; 650 °C in r²SCAN+rVV10 the deposit rises in step with the precursor's dose, though the precursor alone deposits almost nothing. That run has only the shared steps, and may crowd the precursor's own O, N or Si differently, so either result may be false. As the precursor lands, a ligand already lets go of much of its hold on the metal, so its binding includes that, and its first barriers aren't those of the whole molecule. Whether a search finds such a form is partly chance, and can make similar precursors' binding differ by over 2 eV. The precursor's carbon has no sink in the model's main runs, so any that stays shuts the face, and limits the growth by assumption. A lack of deposition by the precursor alone, or a window's upper end, is therefore no sign that it's stable. In the other limit, if its carbon can also become graphite with no barrier, which may be too easy, the precursor alone first goes on depositing at 225 °C in rev-vdW-DF2. Only bare C atoms and chains become graphite, so any other fragments can jam the face, and delay that by over 100 K. Growth counts as self-limited at 300 to 375 and 550 °C in rev-vdW-DF2; 325 to 425 °C in optB88-vdW, though it's unlimited at a lower temperature. Only thresholds tell the two apart, so it may still rise in step with the dose. ", "rev-vdW-DF2": 0.0, "r²SCAN+rVV10": 0.0, "optB88-vdW": 0.0, "RPBE": 0.0}, {"member": "Ir(EtCp)(chd)", "note": "The precursor's carbon has no sink in the model's main runs, so any that stays shuts the face, and limits the growth by assumption. A lack of deposition by the precursor alone, or a window's upper end, is therefore no sign that it's stable. In the other limit, if its carbon can also become graphite with no barrier, which may be too easy, the precursor alone first goes on depositing at 350 °C in rev-vdW-DF2. Only bare C atoms and chains become graphite, so any other fragments can jam the face, and delay that by over 100 K.", "rev-vdW-DF2": 0.0, "r²SCAN+rVV10": 0.0, "optB88-vdW": 0.0, "RPBE": 0.0}, {"member": "Ir(EtCp)(cod)", "note": "The precursor's carbon has no sink in the model's main runs, so any that stays shuts the face, and limits the growth by assumption. A lack of deposition by the precursor alone, or a window's upper end, is therefore no sign that it's stable. In the other limit, if its carbon can also become graphite with no barrier, which may be too easy, the precursor alone first goes on depositing at 350 °C in rev-vdW-DF2. Only bare C atoms and chains become graphite, so any other fragments can jam the face, and delay that by over 100 K.", "rev-vdW-DF2": 0.0, "r²SCAN+rVV10": 0.0, "optB88-vdW": 0.0, "RPBE": 0.0}, {"member": "Ir(Me-amd)(CO)2", "note": "The precursor's carbon has no sink in the model's main runs, so any that stays shuts the face, and limits the growth by assumption. A lack of deposition by the precursor alone, or a window's upper end, is therefore no sign that it's stable. In the other limit, if its carbon can also become graphite with no barrier, which may be too easy, the precursor alone first goes on depositing at 175 °C in rev-vdW-DF2. Only bare C atoms and chains become graphite, so any other fragments can jam the face, and delay that by over 100 K.", "rev-vdW-DF2": 0.0, "r²SCAN+rVV10": 0.0, "optB88-vdW": 0.0, "RPBE": 0.0}, {"member": "Ir(MeCp)(chd)", "note": "The precursor's carbon has no sink in the model's main runs, so any that stays shuts the face, and limits the growth by assumption. A lack of deposition by the precursor alone, or a window's upper end, is therefore no sign that it's stable. In the other limit, if its carbon can also become graphite with no barrier, which may be too easy, the precursor alone first goes on depositing at 425 °C in rev-vdW-DF2. Only bare C atoms and chains become graphite, so any other fragments can jam the face, and delay that by over 100 K.", "rev-vdW-DF2": 0.0, "r²SCAN+rVV10": 0.0, "optB88-vdW": 0.0, "RPBE": 0.0}, {"member": "Ir(MeCp)(cod)", "note": "The precursor's carbon has no sink in the model's main runs, so any that stays shuts the face, and limits the growth by assumption. A lack of deposition by the precursor alone, or a window's upper end, is therefore no sign that it's stable. In the other limit, if its carbon can also become graphite with no barrier, which may be too easy, the precursor alone first goes on depositing at 400 °C in rev-vdW-DF2. Only bare C atoms and chains become graphite, so any other fragments can jam the face, and delay that by over 100 K.", "rev-vdW-DF2": 0.0, "r²SCAN+rVV10": 0.0, "optB88-vdW": 0.0, "RPBE": 0.0}, {"member": "Ir(acac)(CO)2", "note": "The precursor's carbon has no sink in the model's main runs, so any that stays shuts the face, and limits the growth by assumption. A lack of deposition by the precursor alone, or a window's upper end, is therefore no sign that it's stable. In the other limit, if its carbon can also become graphite with no barrier, which may be too easy, the precursor alone first goes on depositing at 175 °C in rev-vdW-DF2. Only bare C atoms and chains become graphite, so any other fragments can jam the face, and delay that by over 100 K.", "rev-vdW-DF2": 0.0, "r²SCAN+rVV10": 0.0, "optB88-vdW": 0.0, "RPBE": 0.0}, {"member": "Ir(acac)3", "note": "The precursor's carbon has no sink in the model's main runs, so any that stays shuts the face, and limits the growth by assumption. A lack of deposition by the precursor alone, or a window's upper end, is therefore no sign that it's stable. In the other limit, if its carbon can also become graphite with no barrier, which may be too easy, the precursor alone first goes on depositing at 225 °C in rev-vdW-DF2. Only bare C atoms and chains become graphite, so any other fragments can jam the face, and delay that by over 100 K.", "rev-vdW-DF2": 0.0, "r²SCAN+rVV10": 0.0, "optB88-vdW": 0.0, "RPBE": 0.0}, {"member": "Ir(cod)Cp", "note": "The precursor's carbon has no sink in the model's main runs, so any that stays shuts the face, and limits the growth by assumption. A lack of deposition by the precursor alone, or a window's upper end, is therefore no sign that it's stable. In the other limit, if its carbon can also become graphite with no barrier, which may be too easy, the precursor alone first goes on depositing at 450 °C in rev-vdW-DF2. Only bare C atoms and chains become graphite, so any other fragments can jam the face, and delay that by over 100 K.", "rev-vdW-DF2": 0.0, "r²SCAN+rVV10": 0.0, "optB88-vdW": 0.0, "RPBE": 0.0}, {"member": "Ir(hfac)(CO)2", "note": "The precursor's carbon has no sink in the model's main runs, so any that stays shuts the face, and limits the growth by assumption. A lack of deposition by the precursor alone, or a window's upper end, is therefore no sign that it's stable. In the other limit, if its carbon can also become graphite with no barrier, which may be too easy, the precursor alone still stops up to 650 °C in rev-vdW-DF2. Other residues, or fragments that don't reach bare C, can still shut the face, so that is no sign of stability either.", "rev-vdW-DF2": 0.0, "r²SCAN+rVV10": 0.0, "optB88-vdW": 0.0, "RPBE": 0.0}, {"member": "IrCl(CO)3", "note": "The precursor's carbon has no sink in the model's main runs, so any that stays shuts the face, and limits the growth by assumption. A lack of deposition by the precursor alone, or a window's upper end, is therefore no sign that it's stable. In the other limit, if its carbon can also become graphite with no barrier, which may be too easy, the precursor alone first goes on depositing at 200 °C in rev-vdW-DF2. Only bare C atoms and chains become graphite, so any other fragments can jam the face, and delay that by over 100 K. IrCl3 (which is assumed to be as volatile as IrI3) leaves as fast as its vapour pressure in the model allows at 525 to 625 °C in rev-vdW-DF2; 575 to 650 °C in r²SCAN+rVV10; 550 to 650 °C in optB88-vdW. That rate is an upper bound, and the pressure can be several powers of ten off, so any etching, onset or end of growth there is unsure. At 200 to 250 °C in rev-vdW-DF2; 250 to 300 °C in r²SCAN+rVV10; 200 to 250 °C in optB88-vdW the face grows under a layer of IrCl3*, whose volatility is assumed and whose size is rough, so that growth may be false.", "rev-vdW-DF2": 0.0, "r²SCAN+rVV10": 0.0, "optB88-vdW": 0.0, "RPBE": 0.0}, {"member": "IrCl3", "note": "In rev-vdW-DF2, if it is as volatile as IrI3, IrCl3's dose is over 10,000 times its vapour pressure at 50 to 600 °C, so it would probably just condense there. The model doesn't let it, so any growth there may be false.", "rev-vdW-DF2": 0.0, "r²SCAN+rVV10": 0.0, "optB88-vdW": 0.0, "RPBE": 0.0}, {"member": "IrCp(CO)2", "note": "As the precursor lands, a ligand already lets go of much of its hold on the metal, so its binding includes that, and its first barriers aren't those of the whole molecule. Whether a search finds such a form is partly chance, and can make similar precursors' binding differ by over 2 eV. The precursor's carbon has no sink in the model's main runs, so any that stays shuts the face, and limits the growth by assumption. A lack of deposition by the precursor alone, or a window's upper end, is therefore no sign that it's stable. In the other limit, if its carbon can also become graphite with no barrier, which may be too easy, the precursor alone first goes on depositing at 450 °C in rev-vdW-DF2. Only bare C atoms and chains become graphite, so any other fragments can jam the face, and delay that by over 100 K.", "rev-vdW-DF2": 0.0, "r²SCAN+rVV10": 0.0, "optB88-vdW": 0.0, "RPBE": 0.0}, {"member": "IrF6", "note": "IrF4 leaves as fast as its vapour pressure in the model allows at 50 °C in optB88-vdW. That rate is an upper bound, and the pressure can be several powers of ten off, so any etching, onset or end of growth there is unsure. Up to 400 °C the film is etched as IrF4 in only some functionals (375 to 400 °C in RPBE), so that may be their error.", "rev-vdW-DF2": 0.0, "r²SCAN+rVV10": 0.0, "optB88-vdW": 0.0, "RPBE": 0.0}, {"member": "IrH(CO)4", "note": "The precursor's carbon has no sink in the model's main runs, so any that stays shuts the face, and limits the growth by assumption. A lack of deposition by the precursor alone, or a window's upper end, is therefore no sign that it's stable. In the other limit, if its carbon can also become graphite with no barrier, which may be too easy, the precursor alone first goes on depositing at 75 °C in rev-vdW-DF2. Only bare C atoms and chains become graphite, so any other fragments can jam the face, and delay that by over 100 K.", "rev-vdW-DF2": 0.0, "r²SCAN+rVV10": 0.0, "optB88-vdW": 0.0, "RPBE": 0.0}, {"member": "IrH(PF3)4", "note": "Growth counts as self-limited at 400 to 425 °C in r²SCAN+rVV10, though it's unlimited at a lower temperature. Only thresholds tell the two apart, so it may still rise in step with the dose.", "rev-vdW-DF2": 0.0, "r²SCAN+rVV10": 0.0, "optB88-vdW": 0.0, "RPBE": 0.0}], "agreement": {"margin": 25.0, "all methods but RPBE": {"on_each_member's_sign": {"agree": 0, "disagree": 0, "too_close_to_tell": 21}, "on_each_pair's_order": {"agree": 0, "disagree": 0, "too_close_to_tell": 210}}, "all methods": {"on_each_member's_sign": {"agree": 0, "disagree": 0, "too_close_to_tell": 21}, "on_each_pair's_order": {"agree": 0, "disagree": 0, "too_close_to_tell": 210}}, "r²SCAN+rVV10 against rev-vdW-DF2": {"on_each_member's_sign": {"agree": 0, "disagree": 0, "too_close_to_tell": 21}, "on_each_pair's_order": {"agree": 0, "disagree": 0, "too_close_to_tell": 210}, "mean_difference": 0.0, "mean_absolute_difference_as_percent_of_the_mean_size": null, "mean_absolute_difference_in_changes_between_members_as_percent_of_their_mean_size": null}, "optB88-vdW against rev-vdW-DF2": {"on_each_member's_sign": {"agree": 0, "disagree": 0, "too_close_to_tell": 21}, "on_each_pair's_order": {"agree": 0, "disagree": 0, "too_close_to_tell": 210}, "mean_difference": 0.0, "mean_absolute_difference_as_percent_of_the_mean_size": null, "mean_absolute_difference_in_changes_between_members_as_percent_of_their_mean_size": null}, "RPBE against rev-vdW-DF2": {"on_each_member's_sign": {"agree": 0, "disagree": 0, "too_close_to_tell": 21}, "on_each_pair's_order": {"agree": 0, "disagree": 0, "too_close_to_tell": 210}, "mean_difference": 0.0, "mean_absolute_difference_as_percent_of_the_mean_size": null, "mean_absolute_difference_in_changes_between_members_as_percent_of_their_mean_size": null}}}]}